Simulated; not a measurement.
{"formula": "K2LiPt2O6", "space_group": "C2/m", "property": "band gap", "method": {"name": "HSE06, without phonons or spin–orbit coupling", "program": "dft", "known_error": "We have no test on such magnets, and in our tests on 44 magnetic insulators of 3d metals HSE06 missed the measured gap by 0.7 eV on average."}, "notes": ["The least direct gap is taken within one spin.", "HSE06 with spin–orbit coupling isn't set up here for magnets.", "Spin–orbit coupling, which is left out, may change this gap.", "Coordinates of k are in the reciprocal axes of the conventional cell.", "The remaining notes are on the crystal's structure and ground state.", "Without a U, r²SCAN can turn an insulating oxide or halide with moments into a metal.", "r²SCAN can give a metal moments that are too large, or that the real one lacks, and can choose the wrong order."], "caution": "Some of these results are doubtful; see the notes after them.", "values": {"band_gap_eV": 0.18, "gap_type": "indirect, but nearly direct", "valence_top_at": "zone-boundary point k = (0.5, 0.5, 0)", "conduction_bottom_at": "zone-boundary point k = (0.5, 0.5, −0.5)", "least_direct_gap_eV": 0.2, "least_direct_gap_at": "zone-boundary point k = (0.5, 0.5, 0)", "band_gap_with_spin_orbit_eV": null, "sizes_of_the_largest_moments_within_atomic_spheres_μB": {"O": 0.17, "Pt": 0.17}}, "structure": {"cell": {"a": 5.296, "b": 9.349, "c": 6.247, "beta": 104.93}, "sites": [["K", "4g", 0, 0.16, 0], ["Li", "2c", 0, 0, 0.5], ["Pt", "4h", 0, 0.3354, 0.5], ["O", "4i", 0.3028, 0, 0.3273], ["O", "8j", 0.2255, 0.1771, 0.6691]], "relaxed_in": "r²SCAN", "starting_structure": "a guess, made by putting other elements into another crystal's structure, and relaxing or resizing it with learned potentials"}, "ground_state": {"method": "r²SCAN", "program": "dft", "energy_above_hull_meV_per_atom": 6, "band_gap_eV": 0.0, "band_gap_with_spin_orbit_eV": 0.0, "magnetic_order": "ferromagnetic", "kind_of_order_is_decided_in_this_method": false}, "notes_on_the_results": {"notes": ["Both edges belong to the minority spin.", "HSE06 can hold up moments and open a false gap in a compound of a 4d or 5d metal that is really a metal, as many ruthenates and molybdates are.", "The remaining notes are on the crystal's structure and ground state.", "The magnetic order is undecided, since the lowest states are too close to rank with confidence.", "The ground state's Fermi level lies about 0.4 eV below a gap of about 2.0 eV, with 1 hole between them for every 11 atoms.", "The moments vanish in a run with spin–orbit coupling, so the magnetic order that is given may exist only without it."]}, "run_times": {"this_property": ["HSE06 single point with band energies, 2 runs (11 atoms, 100 k-points, spin-polarised): 46 s (bands at 8 k-points) and 54 s (bands at 11 k-points) on 16 vCPUs (AMD EPYC).", "PBEsol+U single point (11 atoms, 18 k-points, spin-polarised): 4 s on 4 vCPUs (AMD EPYC).", "HSE06 single point (11 atoms, 100 k-points, spin-polarised): 41 s on 16 vCPUs (AMD EPYC).", "Together these used 38 vCPU-minutes."]}}